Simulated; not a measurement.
{"formula": "Ge(BF4)2", "space_group": "C2", "property": "Raman spectrum", "method": {"name": "harmonic modes at Γ, from force constants by displacements in r²SCAN+rVV10, and Born charges and Raman tensors by perturbation theory in r²SCAN, with Placzek's formula for a powder's areas at 532 nm and 300 K, off resonance", "program": "The DFT code, with our own scripts for the modes, their symmetries and their areas", "known_error": "In our tests on 40 insulators, half of 110 measured Raman lines were met within 1.4%, and nine in ten within 7%; the line of largest area was the one that is measured strongest in 8 of 10 crystals (whose spectra we took from memory), and no efficiency was set against a measured one."}, "notes": ["Strongest means of largest area. Widths aren't calculated, and a narrow line may stand taller.", "Only a few kinds of bond are examined in naming a mode's motion, so it may also stretch others.", "Stability away from Γ wasn't calculated.", "The remaining notes are on the crystal's structure and ground state.", "The gap of a halide in r²SCAN+rVV10 is typically 25 to 35% too narrow, by our tests."], "values": {"lines_allowed_by_symmetry": 30, "strongest_line_cm-1": 221, "strongest_line_percent_of_area": 13, "strongest_line_efficiency_1e-9_per_cm_per_sr": 11, "total_efficiency_1e-9_per_cm_per_sr": 86, "lines": [{"frequency_cm-1": 75, "symmetry": "A", "area_percent_of_strongest": 11, "kinetic_energy_and_motion": "F 81%, Ge 18%; turns BF₄ groups"}, {"frequency_cm-1": 83, "symmetry": "B", "area_percent_of_strongest": 43, "kinetic_energy_and_motion": "F 57%, Ge 42%"}, {"frequency_cm-1": 91, "symmetry": "B", "area_percent_of_strongest": 23, "kinetic_energy_and_motion": "F 52%, Ge 41%"}, {"frequency_cm-1": 105, "symmetry": "B", "area_percent_of_strongest": 20, "kinetic_energy_and_motion": "F 84%; turns BF₄ groups"}, {"frequency_cm-1": 113, "symmetry": "A", "area_percent_of_strongest": 8, "kinetic_energy_and_motion": "F 98%; turns BF₄ groups"}, {"frequency_cm-1": 131, "symmetry": "A", "area_percent_of_strongest": 25, "kinetic_energy_and_motion": "F 90%"}, {"frequency_cm-1": 135, "symmetry": "B", "area_percent_of_strongest": 40, "kinetic_energy_and_motion": "F 85%; turns BF₄ groups"}, {"frequency_cm-1": 144, "symmetry": "B", "area_percent_of_strongest": 24, "kinetic_energy_and_motion": "F 92%"}, {"frequency_cm-1": 166, "symmetry": "A", "area_percent_of_strongest": 57, "kinetic_energy_and_motion": "F 91%"}, {"frequency_cm-1": 175, "symmetry": "A", "area_percent_of_strongest": 31, "kinetic_energy_and_motion": "F 81%; shifts BF₄ groups"}, {"frequency_cm-1": 199, "symmetry": "B", "area_percent_of_strongest": 50, "kinetic_energy_and_motion": "F 73%, Ge 25%"}, {"frequency_cm-1": 221, "symmetry": "A", "area_percent_of_strongest": 100, "kinetic_energy_and_motion": "F 66%, Ge 31%"}, {"frequency_cm-1": 341, "symmetry": "B", "area_percent_of_strongest": 1, "kinetic_energy_and_motion": "F 100%; bends BF₄ groups"}, {"frequency_cm-1": 346, "symmetry": "A", "area_percent_of_strongest": 20, "kinetic_energy_and_motion": "F 98%; bends BF₄ groups"}, {"frequency_cm-1": 369, "symmetry": "B", "area_percent_of_strongest": 8, "kinetic_energy_and_motion": "F 99%; bends BF₄ groups"}, {"frequency_cm-1": 374, "symmetry": "A", "area_percent_of_strongest": 27, "kinetic_energy_and_motion": "F 98%; bends BF₄ groups"}, {"frequency_cm-1": 488, "symmetry": "B", "area_percent_of_strongest": 4, "kinetic_energy_and_motion": "F 98%; bends BF₄ groups"}, {"frequency_cm-1": 498, "symmetry": "A", "area_percent_of_strongest": 12, "kinetic_energy_and_motion": "F 92%; bends BF₄ groups"}, {"frequency_cm-1": 509, "symmetry": "B", "area_percent_of_strongest": 4, "kinetic_energy_and_motion": "F 93%; bends BF₄ groups"}, {"frequency_cm-1": 518, "symmetry": "B", "area_percent_of_strongest": 6, "kinetic_energy_and_motion": "F 91%; bends BF₄ groups"}, {"frequency_cm-1": 522, "symmetry": "A", "area_percent_of_strongest": 12, "kinetic_energy_and_motion": "F 94%; bends BF₄ groups"}, {"frequency_cm-1": 540, "symmetry": "A", "area_percent_of_strongest": 64, "kinetic_energy_and_motion": "F 95%; bends BF₄ groups"}, {"frequency_cm-1": 685, "symmetry": "B", "area_percent_of_strongest": 6, "kinetic_energy_and_motion": "F 56%, B 43%; stretches B–F"}, {"frequency_cm-1": 724, "symmetry": "A", "area_percent_of_strongest": 61, "kinetic_energy_and_motion": "F 68%, B 32%; stretches B–F"}, {"frequency_cm-1": 846, "symmetry": "B", "area_percent_of_strongest": 10, "kinetic_energy_and_motion": "B 51%, F 48%; stretches B–F antisymmetrically"}, {"frequency_cm-1": 854, "symmetry": "A", "area_percent_of_strongest": 43, "kinetic_energy_and_motion": "B 59%, F 40%; stretches B–F antisymmetrically"}, {"frequency_cm-1": 1055, "symmetry": "B", "area_percent_of_strongest": 4, "kinetic_energy_and_motion": "B 74%, F 26%; stretches B–F antisymmetrically"}, {"frequency_cm-1": 1067, "symmetry": "A", "area_percent_of_strongest": 9, "kinetic_energy_and_motion": "B 75%, F 25%; stretches B–F antisymmetrically"}, {"frequency_cm-1": 1216, "symmetry": "B", "area_percent_of_strongest": 6, "kinetic_energy_and_motion": "B 77%, F 23%; stretches B–F antisymmetrically"}, {"frequency_cm-1": 1220, "symmetry": "A", "area_percent_of_strongest": 16, "kinetic_energy_and_motion": "B 78%, F 22%; stretches B–F antisymmetrically"}], "optical_modes_by_where_symmetry_allows_them": {"Raman and infrared": "15A + 15B"}, "mean_electronic_permittivity": 2.22}, "structure": {"cell": {"a": 9.132, "b": 5.015, "c": 6.019, "beta": 112.21}, "sites": [["Ge", "2a", 0, 0, 0], ["B", "4c", 0.1973, 0.8234, 0.6903], ["F", "4c", 0.1269, 0.3123, 0.1818], ["F", "4c", 0.1367, 0.603, 0.7552], ["F", "4c", 0.1498, 0.0577, 0.7763], ["F", "4c", 0.1666, 0.8443, 0.4509]], "relaxed_in": "r²SCAN+rVV10", "starting_structure": "a guess, made by putting other elements into another crystal's structure, and relaxing or resizing it with learned potentials"}, "ground_state": {"method": "r²SCAN+rVV10", "program": "dft", "energy_above_hull_meV_per_atom": 1, "magnetic_order": "none"}, "notes_on_the_results": {"notes": ["In the vibration at 221 cm⁻¹, with the largest move of an atom taken as 0.1 Å, the first-order changes of length include −0.01 to +0.02 Å for B–F (1.36 to 1.50 Å long, and changing most at 1.50) and −0.12 to +0.01 Å for Ge–F (2.01 to 2.27 Å long, and changing most at 2.01).", "For the three strongest lines, the sites with at least 15% of the kinetic energy are: Ge (31%), F3 (29%) and F4 (18%) in the A line at 221 cm⁻¹; F1 (38%), F2 (23%) and F3 (22%) in the A line at 540 cm⁻¹; B (32%), F1 (21%) and F4 (17%) in the A line at 724 cm⁻¹. An element's sites are numbered in the structure's order.", "Polar modes are given at their transverse frequencies, with only the Raman area that is scattered within about 15 cm⁻¹ of those. Their longitudinal and oblique waves scatter at other frequencies, up to 1306 cm⁻¹, and are left out of the lines, the total and the shares."]}, "run_times": {"this_property": ["r²SCAN+rVV10 finite-difference Γ-point phonons with their ground state (11 atoms, 72 k-points): 78 s on 16 vCPUs (Intel Xeon).", "r²SCAN DFPT permittivity and Born charges with their ground state (11 atoms, 72 k-points, further k-points of its own for the field's response): 10 s on 16 vCPUs (AMD EPYC).", "r²SCAN DFPT Raman tensors and χ⁽²⁾ with their ground state (11 atoms, 3×3×3 k-mesh, 4×4×4 k-mesh for the density and further k-points of its own for the field's response): 27 s on 16 vCPUs (Intel Xeon).", "Together these used 31 vCPU-minutes."]}}